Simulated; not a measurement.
{"material": "R-3m Sb(01-15) on R3c ZnSnO₃(11-20)", "family": "metals on semiconductors and insulators", "design": {"substrate": "ZnSnO3", "film": "Sb", "fit": 1}, "method": "One abrupt interface between two stoichiometric slabs in vacuum, at 0 K, with the film strained to the substrate. Indices are on the axes of each space group's standard setting. Each crystal was relaxed beforehand in r²SCAN+rVV10 in VASP. The learned potential PET-MAD ranked its faces and endings, and with D3 chose the arrangement, and but for magnetic metals and some other magnets set the film's thinning and inner displacements and each slab's far face, which DFT holds as they are. r²SCAN+rVV10 in our DFT code (PAW, 480 eV, dipole correction) relaxed up to 6 Å on each side of the interface, and the same atoms of each slab alone, for up to three pairs of endings. The values are those of the pair with the highest work of separation less the cost of its two cuts, which is the potential's less what the bare slabs gain in DFT. Band edges are those of the unstrained bulk crystals in HSE06, plus any spin–orbit shift from r²SCAN in VASP, lined up by the atoms' potentials in each slab's middle, and followed to the interface along any field there.", "check_against_measurements": {"summary": "The barriers were compared with published measurements on 249 pairs, whatever face was measured and with a pair's two barriers related by its measured gap, and were 0.45 eV off for electrons and 0.53 for holes (root mean square), with the largest misses on wide gaps. Their differences between two substrates under one metal beat predicting none, though for electrons only narrowly without the gaps of over 5 eV, but those between two metals on one substrate didn't: they were 0.44 eV off against 0.38, though 70% of those measured at 0.2 eV or more had the right sign. The works were compared with those of 62 pairs, mostly from liquid drops on ceramics or glass and then raised by 28% (the median by which the solid metals' calculated surface energies exceed their liquids' measured surface tensions), and were 0.76 J/m² too high on average, most of all on nitrides, SiC and diamond, and their differences were worse than predicting none (1.04 against 0.54 J/m²). The dipole is unchecked. Where two metals' barriers were calculated to differ by 0.65 eV or more, the measured difference was typically a third of that, so a ranking of metals is the calculation's, and may not hold in real contacts. The 25 electron barriers that were calculated at 0.6 eV or less, with 1.5 eV or more for holes, were 0.5 eV too low on average. About a fifth of the library was added after this comparison: most of its magnets, ordered alloys and semimetals, every crystal of over 24 atoms, and those with Pr, Nd or a noble gas. Eleven electron barriers with those metals, seven of them Cr's, were then 0.77 eV off, or 0.43 without Cr on BN, which was 2.2 eV too low. Three more were stopped unfinished.", "properties": {"electron barrier": {"bar": "missed, with an error in a change of substrate of 0.63 eV, against a bar of 0.40 and 1.31 for predicting no change", "least_change_taken_as_resolved": "0.65 eV"}, "hole barrier": {"bar": "missed, with an error in a change of substrate of 0.80 eV, against a bar of 0.40 and 1.71 for predicting no change", "least_change_taken_as_resolved": "0.8 eV"}}, "failed": {"a barrier's change between two metals on one substrate": "an error of 0.44 eV, against a bar of 0.40 and 0.38 for predicting no change", "work of separation": "an error in a change of 1.04 J/m², against a bar of 0.45 and 0.54 for predicting no change"}}, "known_limit": "Against measurements of liquid metals on crystals with a gap, this method's works of separation did worse than predicting no change. They are those of ideal, clean faces, and can be many times the measured ones, above all on diamond, SiC and nitrides. Our DFT code often warns that a k-mesh, which is shifted off Γ, lacks the crystal's symmetry. For 107 bulk crystals with that warning, the HSE06 gaps were within 0.1 eV of VASP's. Its effect on the slabs is untested.", "warnings": ["Nothing tests how far the two crystals would react in time, or whether this interface could be grown. Other faces, endings or oxygen contents can give very different values."], "caution": "Some of these results are doubtful; see the notes after them.", "substrate": {"formula": "ZnSnO3", "space_group": "R3c", "lattice_lengths_A": [5.268, 5.268, 13.991], "face": "(11-20)", "cells_in_the_ending": 1, "outer_planes_before_relaxing": "O₃, Zn₂Sn₂ at 1.0 Å, O₃ at 1.9 Å, O₃ at 2.8 Å", "on_the_relaxed_bare_face": "each element's outermost atom lies at a depth of 0.0 Å for O, 0.9 Å for Zn and 1.1 Å for Sn", "hse06_gap_eV": 3.15, "r2scan_rvv10_gap_without_spin_orbit_coupling_eV": 1.97, "spin_orbit_coupling_included": true, "bare_ionisation_energy_eV": 8.79, "bare_electron_affinity_eV": 5.64}, "film": {"formula": "Sb", "space_group": "R-3m", "lattice_lengths_A": [4.33, 4.33, 11.337], "face": "(01-15)", "cells_in_the_ending": 1, "outer_planes_before_relaxing": "Sb, Sb at 0.7 Å, Sb at 1.9 Å, Sb at 2.6 Å", "note": "The lattice lengths are the unstrained crystal's, and the bare levels the strained film's.", "bare_work_function_eV": 4.18}, "fit": "4 cells of Sb(01-15) on 3 of ZnSnO₃(11-20), with [3-411] along [1-102], in 127.7 Å² and 258 atoms; the film is strained by +4.7% and −3.6% in the plane and −1.1% along its normal", "values": {"electron_barrier_eV": -0.03, "hole_barrier_eV": 3.18, "work_of_separation_J_per_m2": 0.6, "shortest_distance_across_A": 2.06, "interface_dipole_eV": -1.43}, "standard_errors": {"electron_barrier_eV": 0.2, "hole_barrier_eV": 0.2, "interface_dipole_eV": 0.2}, "definitions": {"electron_barrier_eV": "The substrate's conduction edge less the Fermi level.", "hole_barrier_eV": "The Fermi level less the substrate's valence edge.", "work_of_separation_J_per_m2": "The energy to part the interface into two relaxed slabs, with the film still strained.", "shortest_distance_across_A": "The shortest distance between an atom of the substrate and one of the film.", "interface_dipole_eV": "How far joining raises the film's levels against the substrate's, from where a common vacuum level puts them.", "standard_errors": "Rough allowances for tied endings, a field in a slab, charge in r²SCAN's bands or a semimetal's gap on the k-mesh. They aren't statistical, and leave out the method's own error."}, "search": ["the learned potential PET-MAD, with D3's dispersion, relaxed 32 placings, and has a work of separation of 0.66 J/m² for this one", "ZnSnO₃ ends, before relaxing and in one cell of its face, in O₃, Zn₂Sn₂ at 1.0 Å, O₃ at 1.9 Å, O₃ at 2.8 Å", "Sb ends, before relaxing and in one cell of its face, in Sb, Sb at 0.7 Å, Sb at 1.9 Å, Sb at 2.6 Å"], "other_endings": [], "bonding": "shortest distance across 2.06 Å (Sb–O, the film's atom first); contacts within 1.17 times their covalent radii and 0.7 Å of both atoms' shortest: Sb–O 3.1 per nm² at 2.06–2.28 Å, Sb–Sn 1.6 per nm² at 2.92–3.03 Å", "structure": {"cell_A": [[6.152, 7.642, 0.0], [-10.551, 7.642, 0.0], [0.0, 0.0, 43.2]], "symbols": "O O O Zn Zn Sn Sn O O O O O O Zn Zn Sn Sn O O O O O O Zn Zn Sn Sn O O O O O O Zn Zn Sn Sn O O O O O O Zn Zn Sn Sn O O O O O O Zn Zn Sn Sn O O O O O O Zn Zn Sn Sn O O O O O O Zn Zn Sn Sn O O O O O O Zn Zn Sn Sn O O O O O O Zn Zn Sn Sn O O O O O O Zn Zn Sn Sn O O O O O O Zn Zn Sn Sn O O O O O O Zn Zn Sn Sn O O O O O O Zn Zn Sn Sn O O O O O O Zn Zn Sn Sn O O O O O O Zn Zn Sn Sn O O O O O O Zn Zn Sn Sn O O O O O O Zn Zn Sn Sn O O O O O O Zn Zn Sn Sn O O O O O O Zn Zn Sn Sn O O O O O O Zn Zn Sn Sn O O O Sb Sb Sb Sb Sb Sb Sb Sb Sb Sb Sb Sb Sb Sb Sb Sb Sb Sb Sb Sb Sb Sb Sb Sb Sb Sb Sb Sb Sb Sb Sb Sb Sb Sb Sb Sb Sb Sb Sb Sb Sb Sb Sb Sb Sb Sb Sb Sb", "substrate_atoms": 210, "positions_from_the_learned_potential_A": [[-0.64, 12.54, 6.83], [-4.31, 9.69, 7.13], [-8.51, 7.43, 7.2], [-4.89, 7.74, 7.84], [0.43, 11.3, 7.7], [-2.58, 9.31, 8.03], [-2.07, 13.2, 7.95], [-2.41, 11.22, 8.65], [-4.02, 13.53, 8.63], [-0.81, 8.63, 8.82], [-3.59, 8.57, 9.64], [-7.37, 5.89, 9.76], [0.28, 11.2, 9.75], [-1.87, 11.49, 10.55], [-7.72, 7.62, 10.6], [-5.47, 5.47, 10.47], [0.34, 9.32, 10.54], [-5.6, 7.38, 11.27], [-1.53, 9.7, 11.37], [-3.31, 12.43, 11.56], [-0.53, 12.43, 12.13], [-4.32, 9.7, 12.33], [-8.37, 7.38, 12.42], [-4.98, 7.64, 13.17], [0.88, 11.46, 13.17], [-2.43, 9.31, 13.17], [-2.14, 13.13, 13.17], [-2.51, 11.2, 13.92], [-4.02, 13.52, 14.01], [-0.82, 8.61, 14.21], [-3.6, 8.61, 14.77], [-7.39, 5.88, 14.96], [0.27, 11.2, 15.05], [-1.91, 11.46, 15.8], [-7.77, 7.64, 15.8], [-5.51, 5.48, 15.8], [0.35, 9.31, 15.8], [-5.59, 7.38, 16.56], [-1.53, 9.7, 16.65], [-3.31, 12.43, 16.84], [-0.53, 12.43, 17.4], [-4.32, 9.7, 17.59], [-8.37, 7.38, 17.69], [-4.98, 7.64, 18.44], [0.88, 11.46, 18.44], [-2.43, 9.31, 18.44], [-2.14, 13.13, 18.44], [-2.51, 11.2, 19.19], [-4.02, 13.52, 19.28], [-0.81, 8.61, 19.46], [-3.59, 8.6, 20.08], [-7.38, 5.84, 20.27], [0.32, 11.22, 20.36], [-1.88, 11.53, 21.02], [-7.77, 7.62, 21.09], [-5.48, 5.49, 21.1], [0.34, 9.3, 21.05], [-5.66, 7.4, 21.82], [-1.53, 9.77, 21.83], [-3.28, 12.46, 22.06], [-0.48, 12.44, 22.81], [-4.42, 9.77, 22.92], [-8.35, 7.41, 23.04], [-5.07, 7.62, 23.67], [-5.09, 3.92, 23.68], [-2.45, 9.43, 23.55], [-2.2, 13.1, 23.75], [-2.7, 11.17, 24.48], [-4.13, 13.49, 24.44], [-0.98, 8.7, 24.75], [-6.21, 12.54, 6.83], [0.67, 2.05, 7.13], [2.63, 7.43, 7.2], [-10.46, 7.74, 7.84], [-5.14, 11.3, 7.7], [-8.14, 9.31, 8.03], [2.92, 5.56, 7.95], [2.57, 3.58, 8.65], [0.97, 5.89, 8.63], [-6.38, 8.63, 8.82], [-9.16, 8.57, 9.64], [3.76, 5.89, 9.76], [-5.28, 11.2, 9.75], [-7.44, 11.49, 10.55], [3.41, 7.62, 10.6], [-4.88, 13.11, 10.47], [-5.23, 9.32, 10.54], [5.53, 7.38, 11.27], [-7.09, 9.7, 11.37], [1.68, 4.78, 11.56], [-6.1, 12.43, 12.13], [0.67, 2.05, 12.33], [2.76, 7.38, 12.42], [6.15, 7.64, 13.17], [-4.69, 11.46, 13.17], [-8.0, 9.31, 13.17], [2.84, 5.48, 13.17], [2.47, 3.56, 13.92], [0.96, 5.88, 14.01], [-6.39, 8.61, 14.21], [-9.17, 8.61, 14.77], [3.74, 5.88, 14.96], [-5.3, 11.2, 15.05], [3.08, 3.82, 15.8], [3.37, 7.64, 15.8], [-4.92, 13.13, 15.8], [-5.22, 9.31, 15.8], [5.55, 7.38, 16.56], [-7.1, 9.7, 16.65], [1.67, 4.78, 16.84], [-6.1, 12.43, 17.4], [0.67, 2.05, 17.59], [2.76, 7.38, 17.69], [6.15, 7.64, 18.44], [-4.69, 11.46, 18.44], [-8.0, 9.31, 18.44], [2.84, 5.48, 18.44], [2.47, 3.56, 19.19], [0.96, 5.88, 19.28], [-6.38, 8.6, 19.48], [-9.16, 8.59, 20.06], [3.73, 5.85, 20.25], [-5.29, 11.21, 20.32], [3.08, 3.87, 21.04], [3.37, 7.62, 21.06], [-4.93, 13.13, 21.06], [-5.22, 9.32, 21.06], [5.48, 7.38, 21.79], [-7.12, 9.73, 21.86], [1.68, 4.83, 22.11], [-6.14, 12.39, 22.68], [0.64, 1.93, 22.95], [2.68, 7.4, 22.94], [6.01, 7.6, 23.68], [-4.61, 11.63, 23.68], [-7.91, 9.36, 23.65], [2.82, 5.5, 23.75], [2.21, 3.54, 24.46], [0.89, 6.06, 24.5], [-6.37, 8.71, 24.77], [-1.23, 4.9, 6.83], [1.25, 9.69, 7.13], [-2.94, 7.43, 7.2], [0.68, 7.74, 7.84], [-0.15, 3.66, 7.7], [2.99, 9.31, 8.03], [-2.65, 5.56, 7.95], [-2.99, 3.58, 8.65], [-4.6, 5.89, 8.63], [4.76, 8.63, 8.82], [1.98, 8.57, 9.64], [-1.81, 5.89, 9.76], [-0.3, 3.55, 9.75], [-2.46, 3.84, 10.55], [-2.16, 7.62, 10.6], [0.1, 5.47, 10.47], [-0.24, 1.67, 10.54], [-0.04, 7.38, 11.27], [-2.11, 2.05, 11.37], [-3.89, 4.78, 11.56], [-1.11, 4.78, 12.13], [1.25, 9.7, 12.33], [-2.81, 7.38, 12.42], [0.58, 7.64, 13.17], [0.29, 3.82, 13.17], [3.13, 9.31, 13.17], [-2.72, 5.48, 13.17], [-3.1, 3.56, 13.92], [-4.61, 5.88, 14.01], [4.75, 8.61, 14.21], [1.96, 8.61, 14.77], [-1.82, 5.88, 14.96], [-0.31, 3.56, 15.05], [-2.49, 3.82, 15.8], [-2.2, 7.64, 15.8], [0.06, 5.48, 15.8], [-0.23, 1.66, 15.8], [-0.02, 7.38, 16.56], [-2.12, 2.05, 16.65], [-3.9, 4.78, 16.84], [-1.11, 4.78, 17.4], [1.25, 9.7, 17.59], [-2.81, 7.38, 17.69], [0.58, 7.64, 18.44], [0.29, 3.82, 18.44], [3.13, 9.31, 18.44], [-2.72, 5.48, 18.44], [-3.1, 3.56, 19.19], [-4.61, 5.88, 19.28], [4.74, 8.59, 19.48], [1.96, 8.59, 20.06], [-1.86, 5.84, 20.26], [-0.26, 3.54, 20.32], [-2.53, 3.88, 21.1], [-2.28, 7.57, 21.14], [0.05, 5.48, 21.05], [-0.24, 1.65, 21.06], [-0.17, 7.38, 21.81], [-2.13, 2.08, 21.87], [-3.87, 4.86, 22.21], [-1.06, 4.67, 22.65], [1.17, 9.6, 22.94], [-2.99, 7.51, 23.06], [0.42, 7.78, 23.65], [0.43, 3.81, 23.53], [3.19, 9.3, 23.65], [-2.53, 5.44, 23.98], [-3.37, 3.42, 24.52], [-4.8, 5.96, 24.72], [4.63, 8.48, 24.73], [0.28, 6.93, 36.37], [-1.81, 5.09, 35.68], [-1.88, 10.06, 34.57], [0.22, 8.23, 33.81], [-1.82, 5.7, 32.81], [0.27, 3.84, 32.04], [0.13, 9.19, 30.53], [-1.93, 7.32, 29.77], [0.18, 4.71, 29.11], [0.1, 10.67, 28.02], [-1.69, 8.29, 26.75], [0.13, 6.07, 26.45], [-3.9, 6.93, 36.37], [-5.99, 5.09, 35.68], [-6.05, 10.06, 34.57], [-3.96, 8.23, 33.81], [-6.0, 5.7, 32.81], [-3.9, 3.84, 32.04], [-3.98, 9.22, 30.5], [-6.07, 7.37, 29.87], [-3.96, 4.78, 28.97], [-4.02, 10.66, 27.97], [-6.17, 8.37, 27.0], [-4.05, 6.49, 26.54], [-8.08, 6.93, 36.37], [-4.01, 12.73, 35.68], [0.32, 2.42, 34.57], [-8.13, 8.23, 33.81], [-4.02, 13.34, 32.81], [-1.93, 11.48, 32.04], [-8.17, 9.19, 30.6], [-4.12, 15.0, 29.79], [-1.96, 12.46, 28.93], [2.26, 2.99, 28.09], [0.28, 0.51, 26.97], [-8.08, 6.34, 26.51], [4.45, 6.93, 36.37], [2.36, 5.09, 35.68], [2.3, 10.06, 34.57], [4.39, 8.23, 33.81], [2.36, 5.7, 32.81], [-6.1, 11.48, 32.04], [-1.83, 1.54, 30.57], [2.23, 7.32, 29.85], [-6.16, 12.43, 28.73], [-1.89, 2.99, 28.07], [2.15, 8.05, 27.07], [4.27, 6.36, 26.23]], "relaxed_positions_A": [[-0.64, 12.54, 6.83], [-4.31, 9.69, 7.13], [-8.51, 7.43, 7.2], [-4.89, 7.74, 7.84], [0.43, 11.3, 7.7], [-2.58, 9.31, 8.03], [-2.07, 13.2, 7.95], [-2.41, 11.22, 8.65], [-4.02, 13.53, 8.63], [-0.81, 8.63, 8.82], [-3.59, 8.57, 9.64], [-7.37, 5.89, 9.76], [0.28, 11.2, 9.75], [-1.87, 11.49, 10.55], [-7.72, 7.62, 10.6], [-5.47, 5.47, 10.47], [0.34, 9.32, 10.54], [-5.6, 7.38, 11.27], [-1.53, 9.7, 11.37], [-3.31, 12.43, 11.56], [-0.53, 12.43, 12.13], [-4.32, 9.7, 12.33], [-8.37, 7.38, 12.42], [-4.98, 7.64, 13.17], [0.88, 11.46, 13.17], [-2.43, 9.31, 13.17], [-2.14, 13.13, 13.17], [-2.51, 11.2, 13.92], [-4.02, 13.52, 14.01], [-0.82, 8.61, 14.21], [-3.6, 8.61, 14.77], [-7.39, 5.88, 14.96], [0.27, 11.2, 15.05], [-1.91, 11.46, 15.8], [-7.77, 7.64, 15.8], [-5.51, 5.48, 15.8], [0.35, 9.31, 15.8], [-5.59, 7.38, 16.56], [-1.53, 9.7, 16.65], [-3.31, 12.43, 16.84], [-0.53, 12.43, 17.4], [-4.32, 9.7, 17.59], [-8.37, 7.38, 17.69], [-4.98, 7.64, 18.44], [0.88, 11.46, 18.44], [-2.43, 9.31, 18.44], [-2.14, 13.13, 18.44], [-2.51, 11.2, 19.19], [-4.02, 13.52, 19.28], [-0.8, 8.63, 19.44], [-3.6, 8.6, 20.06], [-7.38, 5.86, 20.25], [0.31, 11.22, 20.35], [-1.89, 11.52, 21.03], [-7.8, 7.62, 21.11], [-5.49, 5.49, 21.09], [0.33, 9.3, 21.05], [-5.66, 7.4, 21.8], [-1.54, 9.76, 21.83], [-3.28, 12.46, 22.05], [-0.51, 12.44, 22.79], [-4.4, 9.73, 22.91], [-8.36, 7.42, 23.04], [-5.11, 7.64, 23.66], [-5.12, 3.91, 23.65], [-2.43, 9.4, 23.57], [-2.21, 13.11, 23.77], [-2.7, 11.17, 24.46], [-4.15, 13.47, 24.4], [-0.98, 8.66, 24.75], [-6.21, 12.54, 6.83], [0.67, 2.05, 7.13], [2.63, 7.43, 7.2], [-10.46, 7.74, 7.84], [-5.14, 11.3, 7.7], [-8.14, 9.31, 8.03], [2.92, 5.56, 7.95], [2.57, 3.58, 8.65], [0.97, 5.89, 8.63], [-6.38, 8.63, 8.82], [-9.16, 8.57, 9.64], [3.76, 5.89, 9.76], [-5.28, 11.2, 9.75], [-7.44, 11.49, 10.55], [3.41, 7.62, 10.6], [-4.88, 13.11, 10.47], [-5.23, 9.32, 10.54], [5.53, 7.38, 11.27], [-7.09, 9.7, 11.37], [1.68, 4.78, 11.56], [-6.1, 12.43, 12.13], [0.67, 2.05, 12.33], [2.76, 7.38, 12.42], [6.15, 7.64, 13.17], [-4.69, 11.46, 13.17], [-8.0, 9.31, 13.17], [2.84, 5.48, 13.17], [2.47, 3.56, 13.92], [0.96, 5.88, 14.01], [-6.39, 8.61, 14.21], [-9.17, 8.61, 14.77], [3.74, 5.88, 14.96], [-5.3, 11.2, 15.05], [3.08, 3.82, 15.8], [3.37, 7.64, 15.8], [-4.92, 13.13, 15.8], [-5.22, 9.31, 15.8], [5.55, 7.38, 16.56], [-7.1, 9.7, 16.65], [1.67, 4.78, 16.84], [-6.1, 12.43, 17.4], [0.67, 2.05, 17.59], [2.76, 7.38, 17.69], [6.15, 7.64, 18.44], [-4.69, 11.46, 18.44], [-8.0, 9.31, 18.44], [2.84, 5.48, 18.44], [2.47, 3.56, 19.19], [0.96, 5.88, 19.28], [-6.38, 8.61, 19.46], [-9.17, 8.59, 20.05], [3.74, 5.87, 20.22], [-5.28, 11.21, 20.31], [3.07, 3.87, 21.06], [3.36, 7.63, 21.07], [-4.93, 13.12, 21.06], [-5.23, 9.32, 21.06], [5.49, 7.38, 21.78], [-7.12, 9.72, 21.86], [1.68, 4.84, 22.1], [-6.14, 12.38, 22.65], [0.64, 1.96, 22.93], [2.72, 7.42, 22.94], [5.97, 7.59, 23.68], [-4.6, 11.61, 23.66], [-7.93, 9.36, 23.66], [2.84, 5.52, 23.77], [2.22, 3.55, 24.46], [0.91, 6.04, 24.45], [-6.37, 8.72, 24.76], [-1.23, 4.9, 6.83], [1.25, 9.69, 7.13], [-2.94, 7.43, 7.2], [0.68, 7.74, 7.84], [-0.15, 3.66, 7.7], [2.99, 9.31, 8.03], [-2.65, 5.56, 7.95], [-2.99, 3.58, 8.65], [-4.6, 5.89, 8.63], [4.76, 8.63, 8.82], [1.98, 8.57, 9.64], [-1.81, 5.89, 9.76], [-0.3, 3.55, 9.75], [-2.46, 3.84, 10.55], [-2.16, 7.62, 10.6], [0.1, 5.47, 10.47], [-0.24, 1.67, 10.54], [-0.04, 7.38, 11.27], [-2.11, 2.05, 11.37], [-3.89, 4.78, 11.56], [-1.11, 4.78, 12.13], [1.25, 9.7, 12.33], [-2.81, 7.38, 12.42], [0.58, 7.64, 13.17], [0.29, 3.82, 13.17], [3.13, 9.31, 13.17], [-2.72, 5.48, 13.17], [-3.1, 3.56, 13.92], [-4.61, 5.88, 14.01], [4.75, 8.61, 14.21], [1.96, 8.61, 14.77], [-1.82, 5.88, 14.96], [-0.31, 3.56, 15.05], [-2.49, 3.82, 15.8], [-2.2, 7.64, 15.8], [0.06, 5.48, 15.8], [-0.23, 1.66, 15.8], [-0.02, 7.38, 16.56], [-2.12, 2.05, 16.65], [-3.9, 4.78, 16.84], [-1.11, 4.78, 17.4], [1.25, 9.7, 17.59], [-2.81, 7.38, 17.69], [0.58, 7.64, 18.44], [0.29, 3.82, 18.44], [3.13, 9.31, 18.44], [-2.72, 5.48, 18.44], [-3.1, 3.56, 19.19], [-4.61, 5.88, 19.28], [4.75, 8.61, 19.46], [1.96, 8.6, 20.04], [-1.85, 5.85, 20.24], [-0.27, 3.55, 20.31], [-2.52, 3.88, 21.1], [-2.28, 7.57, 21.14], [0.05, 5.49, 21.06], [-0.24, 1.66, 21.06], [-0.16, 7.39, 21.8], [-2.13, 2.09, 21.86], [-3.88, 4.87, 22.18], [-1.08, 4.7, 22.66], [1.16, 9.6, 22.93], [-2.96, 7.47, 23.04], [0.42, 7.76, 23.66], [0.44, 3.85, 23.55], [3.2, 9.32, 23.65], [-2.59, 5.46, 23.95], [-3.38, 3.46, 24.49], [-4.77, 5.98, 24.66], [4.66, 8.55, 24.72], [0.21, 6.88, 36.39], [-1.87, 5.04, 35.69], [-1.94, 10.01, 34.58], [0.16, 8.18, 33.82], [-1.88, 5.65, 32.82], [0.21, 3.79, 32.05], [0.1, 9.18, 30.52], [-1.97, 7.31, 29.79], [0.19, 4.74, 29.14], [0.15, 10.72, 28.02], [-1.66, 8.24, 26.82], [0.07, 5.98, 26.4], [-3.96, 6.88, 36.39], [-6.05, 5.04, 35.69], [-6.11, 10.01, 34.58], [-4.02, 8.18, 33.82], [-6.06, 5.65, 32.82], [-3.96, 3.79, 32.05], [-4.02, 9.19, 30.54], [-6.11, 7.34, 29.89], [-3.97, 4.78, 29.13], [-4.03, 10.67, 28.01], [-6.12, 8.3, 26.98], [-3.99, 6.4, 26.51], [-8.14, 6.88, 36.39], [-4.07, 12.68, 35.69], [0.26, 2.37, 34.58], [-8.19, 8.18, 33.82], [-4.08, 13.29, 32.82], [-1.99, 11.43, 32.05], [-8.22, 9.17, 30.58], [-4.16, 14.96, 29.8], [-1.96, 12.42, 28.98], [2.25, 3.02, 28.08], [0.25, 0.51, 26.98], [-8.1, 6.34, 26.55], [4.39, 6.88, 36.39], [2.3, 5.04, 35.69], [2.24, 10.01, 34.58], [4.33, 8.18, 33.82], [2.29, 5.65, 32.82], [-6.16, 11.43, 32.05], [-1.86, 1.51, 30.58], [2.19, 7.31, 29.85], [-6.16, 12.4, 28.84], [-1.9, 3.04, 28.14], [2.12, 7.95, 27.05], [4.3, 6.27, 26.32]], "largest_force_eV_per_A": 0.026}, "notes_on_the_results": {"warnings": ["The Fermi level has reached r²SCAN's own conduction band, whose carriers hold it back, so the barriers are less sure. The edges are read just behind the relaxed atoms.", "A negative barrier's size isn't reliable, since the edges were corrected after the charge had settled, and the k-mesh misses the band's extremum. It means that there is little or no barrier, and that the other is about the gap.", "Sb has few states at its Fermi level, which its faces, strain or doping can therefore move, and it's calculated without spin–orbit coupling. On this k-mesh its slab shows a gap of 0.27 eV, within which that level is unsure, and the standard errors allow half of it."]}, "run_times": ["structure search with the learned potential PET-MAD and D3 (258 atoms): 642 s on 16 vCPUs (AMD EPYC).", "r²SCAN+rVV10 potentials and edges of a bulk crystal in our DFT code (10 atoms): 10 s on 16 vCPUs (AMD EPYC).", "HSE06 band edges of a bulk crystal in our DFT code (10 atoms): 19 s on 16 vCPUs (AMD EPYC).", "r²SCAN+rVV10 relaxation of a slab in our DFT code, 3 runs (48 to 258 atoms): 42 to 1,033 s each on 16 vCPUs (Intel Xeon).", "r²SCAN+rVV10 single point of a slab in our DFT code, 2 runs (210 to 258 atoms): 368 to 472 s each on 60 vCPUs (AMD EPYC, Intel Xeon).", "r²SCAN+rVV10 single point of a slab in our DFT code (48 atoms): 171 s on 16 vCPUs (Intel Xeon)."]}